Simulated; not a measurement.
{"formula": "Sr2Ag2Ge", "space_group": "C2/c", "property": "Bader charges", "method": {"name": "r²SCAN, with Bader's analysis of the density", "program": "our DFT code", "known_error": "In our tests on over 100 crystals, our DFT code's and VASP's mean charges of an element differed by 0.01 e in the median, and by about 0.3 e at most, in perchlorates, where our DFT code's match a calculation with all the electrons."}, "notes": ["A Bader charge is not an oxidation state: in a salt it's usually smaller, and in an alloy it also counts how the atoms share the space.", "Our own script averages the atoms' charges, and gives any maximum of the density on a bond between two like atoms of a non-metal or metalloid to those atoms.", "Electrons between the atoms, as in an electride, count as an atom's unless the density has a maximum there."], "values": {"mean_charges_e": {"Sr": 1.33, "Ag": -0.73, "Ge": -1.19}, "mean_basin_volumes_Å3": {"Sr": 20.5, "Ag": 27.3, "Ge": 33.3}}, "structure": {"cell": {"a": 10.248, "b": 5.998, "c": 8.678, "beta": 104.78}, "sites": [["Sr", "8f", 0.1522, 0.1344, 0.1531], ["Ag", "8f", 0.1297, 0.374, 0.4944], ["Ge", "4e", 0, 0.67, 0.25]], "relaxed_in": "r²SCAN", "starting_structure": "a guess, made by putting other elements into a known structure and scaling its cell"}, "ground_state": {"method": "r²SCAN", "program": "our DFT code", "energy_above_hull_meV_per_atom": 75, "magnetic_order": "none"}, "run_times": {"this_property": ["Our DFT code, r²SCAN single point with Bader charges (10 atoms, 405 k-points): 16 s on 16 vCPUs (AMD EPYC)."]}}